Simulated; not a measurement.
{"formula": "Fr2NaScF6", "space_group": "Fm-3m", "property": "Bader charges", "method": {"name": "r²SCAN, with Bader's analysis of the density", "program": "our DFT code", "known_error": "In our tests on over 100 crystals, our DFT code's and VASP's mean charges of an element differed by 0.01 e in the median, and by about 0.3 e at most, in perchlorates, where our DFT code's match a calculation with all the electrons."}, "notes": ["A Bader charge is not an oxidation state: in a salt it's usually smaller, and in an alloy it also counts how the atoms share the space.", "Our own script averages the atoms' charges, and gives any maximum of the density on a bond between two like atoms of a non-metal or metalloid to those atoms.", "The values leave out spin–orbit coupling.", "The remaining notes are on the crystal's structure and ground state.", "Nearly all the compounds of Fr from which the hull is built are copies of like elements' compounds, so a missing competing phase is likelier than usual.", "The gap of a halide in r²SCAN is typically 25 to 35% too narrow, by our tests.", "With spin–orbit coupling a gap in r²SCAN is usually too narrow, so it needn't be nearer the real one than the gap without."], "values": {"mean_charges_e": {"Fr": 0.93, "Na": 0.92, "Sc": 2.23, "F": -0.84}, "mean_basin_volumes_Å3": {"Fr": 34.7, "Na": 9.1, "Sc": 8.1, "F": 15.6}}, "structure": {"cell": {"a": 8.962}, "sites": [["Fr", "8c", 0.25, 0.25, 0.25], ["Na", "4a", 0, 0, 0], ["Sc", "4b", 0.5, 0.5, 0.5], ["F", "24e", 0.2725, 0, 0]], "relaxed_in": "r²SCAN", "starting_structure": "a guess, made by putting other elements into another crystal's structure, with its cell estimated from like compounds, by learned potentials and a fit to DFT's volumes"}, "ground_state": {"method": "r²SCAN", "program": "our DFT code", "energy_above_hull_meV_per_atom": 0, "magnetic_order": "none"}, "run_times": {"this_property": ["Our DFT code, r²SCAN single point with Bader charges (10 atoms, 6×6×6 k-mesh): 16 s on 4 vCPUs (Intel Xeon)."]}}